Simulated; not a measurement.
{"formula": "Fr3PoF8", "space_group": "I-42m", "property": "magnetic ground state among collinear orders", "method": {"name": "r²SCAN", "program": "dft", "known_error": "On oxides and halides that come out as metals without a U in our tests, it told rightly whether a magnet has a net moment or is an antiferromagnet in 25 of 44, and gave moments to 32 of 38 that have no magnetic order."}, "notes": ["The moments are spins alone, and a site's is that within a sphere whose radius is about 0.4 of its atom's shortest bond.", "A label such as F1 counts that element's sites, in the structure's order.", "The values with spin–orbit coupling rest on a further run, with no atom moved and the spins started along c. All the others leave it out.", "The polarisation is averaged over about 0.1 eV.", "Nearly all the compounds of Fr and Po from which the hull is built are copies of like elements' compounds, so a missing competing phase is likelier than usual.", "Without a U, r²SCAN can turn an insulating oxide or halide with moments into a metal.", "r²SCAN can give a metal moments that are too large, or that the real one lacks, and can choose the wrong order."], "caution": "Some of these results are doubtful; see the notes after them.", "values": {"magnetic_order": "ferromagnetic", "kind_of_order_is_decided_in_this_method": false, "net_moment_μB_per_formula_unit": 1.0, "magnetisation_T": 0.045, "site_moments_μB": {"Po": 0.13, "F1": 0.1, "F2": 0.1}, "spin_polarisation_at_fermi_level_percent": 28, "with_spin_orbit": {"net_spin_moment_μB_per_formula_unit": 0.99}, "without_it_on_the_same_k_points": {"net_spin_moment_μB_per_formula_unit": 0.99}, "list_of_orders": [{"order": "parallel spins", "energy_meV_per_magnetic_atom": 0}, {"order": "no moments", "energy_meV_per_magnetic_atom": 8.8}]}, "structure": {"cell": {"a": 7.417, "c": 9.447}, "sites": [["Fr", "2a", 0, 0, 0], ["Fr", "4d", 0, 0.5, 0.25], ["Po", "2b", 0, 0, 0.5], ["F", "8i", 0.1207, 0.1207, 0.3133], ["F", "8i", 0.1968, 0.1968, 0.5646]], "relaxed_in": "r²SCAN", "starting_structure": "a guess, made by putting other elements into another crystal's structure, with its cell estimated from like compounds, by learned potentials and a fit to DFT's volumes"}, "ground_state": {"method": "r²SCAN", "program": "dft", "energy_above_hull_meV_per_atom": 0}, "notes_on_the_results": {"notes": ["By their coarse meshes of k-points, the list's energies can be several meV off.", "The magnetic order is undecided, since a rougher run with opposed spins, which are slight within the atomic spheres, ended near or below parallel spins and wasn't followed up. The values are for the lowest of the other states.", "No state is clearly lower than this one, of those found from five collinear starts. The list's distances and energies, per Po or F atom, are from rougher runs with fewer k-points, on the structure relaxed from parallel spins. With the full k-points, and relaxed only where that promised a gain, the best other state lies 8.8 meV per Po or F atom higher. One rougher run, whose opposed spins are slight within the atomic spheres, ended 1.3 meV per Po or F atom below parallel spins, and isn't counted among the other states. So parallel spins may lead by less or not at all.", "It isn't a half-metal: the majority spin has a gap of 5.52 eV, but the bands that touch have opposite spins."]}}